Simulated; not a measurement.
{"formula": "InCmS3", "space_group": "Pmc2_1", "property": "magnetic ordering temperature, exchange couplings and magnons", "method": {"name": "r²SCAN fit to collinear orders' energies, with a classical Monte Carlo", "program": "The DFT code and UppASD 6.0.2", "known_error": "Our tests had too few crystals with such spins to give its error."}, "notes": ["The couplings are from the energies of collinear orders, with the relaxed crystal held. 15 runs were made, in cells of up to 20 atoms. The k-meshes have 24 to 54 points.", "The Curie–Weiss temperature is much rougher than an ordering temperature, and can have the wrong sign where couplings compete.", "With the same couplings, quantum spins S would have mean-field and Curie–Weiss temperatures (S + 1)/S times as large as these classical ones.", "The remaining notes are on the crystal's structure and ground state.", "Nearly all the compounds of Cm from which the hull is built are copies of like elements' compounds, so a missing competing phase is likelier than usual.", "The gap in r²SCAN is typically 20 to 30% too narrow, by our tests.", "r²SCAN can choose the wrong magnetic order, or give one to a crystal that really has none."], "caution": "Some of these results are doubtful; see the notes after them.", "structure": {"cell": {"a": 4.019, "b": 8.391, "c": 6.925}, "sites": [["In", "2a", 0, 0.1523, 0], ["Cm", "2b", 0.5, 0.3872, 0.4351], ["S", "2a", 0, 0.1328, 0.3673], ["S", "2a", 0, 0.4634, 0.1533], ["S", "2b", 0.5, 0.2515, 0.8246]], "relaxed_in": "r²SCAN", "starting_structure": "a guess, made by putting other elements into another crystal's structure, with its cell estimated from like compounds, by learned potentials and a fit to DFT's volumes"}, "values": {"neel_temperature_K": null}, "ground_state": {"method": "r²SCAN", "program": "dft", "energy_above_hull_meV_per_atom": 19, "magnetic_order": "antiferromagnetic"}, "notes_on_the_results": {"notes": ["Because of the f moments of Cm, none of the figures below is given as a value.", "They are fitted to E = −Σ J e·e over pairs of unit vectors, so a positive J favours parallel spins. There are 6 couplings, out to 8.0 Å, which take in those of longer bonds. Of the couplings, 3 are too small to tell from none, and taken as none. The fit misses the energies by 0.14 meV per spin, where those energies span 8.4 meV per spin. So large a misfit could hide weak couplings that matter, so the results are rough. The spins are Cm 7.0 μB, by the orders' net moments. Spin–orbit coupling is left out, and the functional describes the f moments of Cm badly, so what follows may be far from the truth.", "The chief couplings in meV, each with the first atom's number of such neighbours and how their spins lie: Cm–Cm −2.50 (2 at 3.95 Å, opposed), −1.15 (2 at 4.02 Å, parallel), −0.80 (4 at 5.63 Å, opposed).", "All of one atom's couplings add up to: Cm +5.87 meV. In such a sum each counts as positive where it favours this order. In the model, parallel spins lie 8.2 meV per spin above this order, with the structure held.", "In the model this order is stable against every small turn, so no spiral, canting or other order lies lower.", "In a classical Monte Carlo (UppASD) it orders at 8.1 K, against 23 K in mean field. In one direction its order has next to no stiffness, since its layers or chains are hardly coupled or since couplings cancel, and a lone layer or chain of such spins never quite orders. So the Monte Carlo's figure is only an estimate: the temperature at which the order spreads across the finite sample that was simulated, or across one of its layers. Whether and where the real crystal orders would depend on its anisotropy and on quantum fluctuations, which are left out. The Curie–Weiss temperature is −41 K for these classical spins.", "Magnons, by UppASD's linear spin-wave theory without anisotropy: their band is 2.3 meV wide, and long waves travel at 1.2 km/s in the fastest direction. The long waves' speed in the slowest direction couldn't be settled."]}, "run_times": {"this_property": ["r²SCAN single point, 14 runs (spin-polarised): from 80 s (10 atoms, 54 k-points) to 3.1 min (20 atoms, 24 k-points) on 4 vCPUs (Intel Xeon), summing to 32 min.", "r²SCAN single point (20 atoms, 3×3×3 k-mesh, spin-polarised): 37 s on 16 vCPUs (Intel Xeon).", "UppASD, classical Heisenberg Monte Carlo temperature scan with the model's ground state and spin waves (4 spins and 16 couplings per cell, supercells of some thousands of spins): 38 s on 16 vCPUs (AMD EPYC).", "Together these used 2.5 vCPU-hours."]}}